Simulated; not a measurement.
{"material": "R-3m Ba₃As₂O₈(01-15) on I-42d AgAlSe₂(103)", "family": "junctions of semiconductors and insulators", "design": {"substrate": "AgAlSe2", "film": "Ba3As2O8", "fit": 1}, "method": "One abrupt interface between two stoichiometric slabs in vacuum, at 0 K, with the film strained to the substrate. Indices are on the axes of each space group's standard setting. Each crystal was relaxed beforehand in r²SCAN+rVV10 in VASP. The learned potential PET-MAD ranked its faces and endings, and with D3 chose the arrangement, and but for magnetic metals and some other magnets set the film's thinning and inner displacements and each slab's far face, which DFT holds as they are. r²SCAN+rVV10 in our DFT code (PAW, 480 eV, dipole correction) relaxed up to 6 Å on each side of the interface, and the same atoms of each slab alone, for up to three pairs of endings. The values are those of the pair with the highest work of separation less the cost of its two cuts, which is the potential's less what the bare slabs gain in DFT. Band edges are those of the unstrained bulk crystals in HSE06, plus any spin–orbit shift from r²SCAN in VASP, lined up by the atoms' potentials in each slab's middle, and followed to the interface along any field there.", "check_against_measurements": {"summary": "The valence offsets were compared with published measurements on 103 pairs, whatever face was measured, and the conduction offsets on 40, many of them derived from measured gaps. They were 0.91 and 0.93 eV off (root mean square). Half of the valence offsets were within 0.38 eV, but 19 missed by over 1 eV, and the worst by 3.9 eV. Sorted afterwards, those with a face that is said to be made neutral by a partly filled plane, or with a warning of a field, did no better than predicting no change, and those with a gap of over 6 eV were about 1.2 eV off. The work and the dipole are unchecked. About a fifth of the library was added after this comparison: most of its magnets, ordered alloys and semimetals, every crystal of over 24 atoms, and those with Pr, Nd or a noble gas.", "properties": {"valence offset": {"bar": "missed, with a mean error in a change of 0.92 eV, against a bar of 0.35 and 1.76 for predicting no change", "least_change_taken_as_resolved": "0.95 eV"}, "conduction offset": {"bar": "missed, with a mean error in a change of 0.70 eV, against a bar of 0.35 and 1.42 for predicting no change", "least_change_taken_as_resolved": "0.95 eV"}}}, "known_limit": "Our DFT code often warns that a k-mesh, which is shifted off Γ, lacks the crystal's symmetry. For 107 bulk crystals with that warning, the HSE06 gaps were within 0.1 eV of VASP's. Its effect on the slabs is untested.", "warnings": ["Nothing tests how far the two crystals would react in time, or whether this interface could be grown. Other faces, endings or oxygen contents can give very different values."], "substrate": {"formula": "AgAlSe2", "space_group": "I-42d", "lattice_lengths_A": [5.976, 5.976, 10.875], "face": "(103)", "cells_in_the_ending": 1, "outer_planes_before_relaxing": "Se, Al at 0.5 Å, Se at 0.9 Å, Al at 1.3 Å", "on_the_relaxed_bare_face": "each element's outermost atom lies at a depth of 0.0 Å for Se, 1.4 Å for Al and 2.2 Å for Ag", "hse06_gap_eV": 2.31, "r2scan_rvv10_gap_without_spin_orbit_coupling_eV": 1.78, "spin_orbit_coupling_included": true, "bare_ionisation_energy_eV": 6.94, "bare_electron_affinity_eV": 4.63}, "film": {"formula": "Ba3As2O8", "space_group": "R-3m", "lattice_lengths_A": [5.752, 5.752, 21.204], "face": "(01-15)", "cells_in_the_ending": 1, "outer_planes_before_relaxing": "O₃, O at 0.7 Å, Ba₃As₂ at 1.2 Å, O at 1.7 Å", "on_the_relaxed_bare_face": "each element's outermost atom lies at a depth of 0.0 Å for O, 1.1 Å for As and 1.1 Å for Ba", "note": "The lattice lengths are the unstrained crystal's, and the bare levels the strained film's.", "hse06_gap_eV": 6.27, "r2scan_rvv10_gap_without_spin_orbit_coupling_eV": 5.1, "spin_orbit_coupling_included": true, "bare_ionisation_energy_eV": 7.91, "bare_electron_affinity_eV": 1.64}, "fit": "1 cell of Ba₃As₂O₈(01-15) on 1 of AgAlSe₂(103), with [2-1-10] along [010], in 62.7 Å² and 126 atoms; the film is strained by +3.9% and −3.8% in the plane and +0.5% along its normal", "values": {"valence_offset_eV": -3.03, "conduction_offset_eV": 0.92, "work_of_separation_J_per_m2": 1.24, "shortest_distance_across_A": 1.81, "interface_dipole_eV": -2.07, "alignment": "straddling (type I), with the lower conduction edge in AgAlSe₂ and the higher valence edge in AgAlSe₂"}, "standard_errors": {}, "definitions": {"valence_offset_eV": "The film's valence edge less the substrate's.", "conduction_offset_eV": "The film's conduction edge less the substrate's.", "work_of_separation_J_per_m2": "The energy to part the interface into two relaxed slabs, with the film still strained.", "shortest_distance_across_A": "The shortest distance between an atom of the substrate and one of the film.", "interface_dipole_eV": "How far joining raises the film's levels against the substrate's, from where a common vacuum level puts them."}, "search": ["the learned potential PET-MAD, with D3's dispersion, relaxed 32 placings of 2 pairs of endings, and has a work of separation of 1.24 J/m² for this one", "AgAlSe₂ ends, before relaxing and in one cell of its face, in Se, Al at 0.5 Å, Se at 0.9 Å, Al at 1.3 Å", "Ba₃As₂O₈ ends, before relaxing and in one cell of its face, in O₃, O at 0.7 Å, Ba₃As₂ at 1.2 Å, O at 1.7 Å"], "other_endings": ["in the same DFT with AgAlSe₂ ending in Ag, Se at 0.4 Å, AgSe at 0.9 Å, Al at 1.5 Å, which ranks 0.64 J/m² behind: valence offset −1.77 eV, conduction offset +2.19 eV, dipole −0.38 eV and work of separation 0.61 J/m², with a bare ionisation energy of 6.51 eV for AgAlSe₂ and O–Ag nearest across (its joined cell's furthest atom, of O, moved 0.66 Å)"], "bonding": "shortest distance across 1.81 Å (O–Al, the film's atom first); contacts within 1.17 times their covalent radii and 0.7 Å of both atoms' shortest: O–Al 3.2 per nm² at 1.81–1.83 Å, Ba–Se 6.4 per nm² at 3.14–3.64 Å", "structure": {"cell_A": [[5.976, 0.0, 0.0], [-2.988, 10.484, 0.0], [0.0, 0.0, 51.2]], "symbols": "Ag Se Ag Se Al Se Al Se Ag Se Ag Se Al Se Al Se Ag Se Ag Se Al Se Al Se Ag Se Ag Se Al Se Al Se Ag Se Ag Se Al Se Al Se Ag Se Ag Se Al Se Al Se O O O O As Ba Ba Ba As O O O O O O O O As Ba Ba Ba As O O O O O O O O As Ba Ba Ba As O O O O O O O O As Ba Ba Ba As O O O O O O O O As Ba Ba Ba As O O O O O O O O As Ba Ba Ba As O O O O", "substrate_atoms": 48, "positions_from_the_learned_potential_A": [[2.79, 9.4, 7.58], [0.95, 7.96, 6.79], [2.4, 6.09, 7.9], [1.47, 3.71, 7.25], [2.51, 2.25, 8.61], [1.77, 0.01, 8.66], [0.07, 8.4, 8.9], [-1.46, 6.59, 9.45], [0.3, 4.45, 9.47], [4.3, 2.59, 10.12], [-0.08, 0.48, 10.53], [1.47, 8.78, 10.83], [3.03, 7.01, 11.27], [1.68, 5.05, 11.67], [2.99, 3.09, 12.07], [1.49, 1.29, 12.57], [-0.0, 9.61, 12.84], [-1.71, 7.62, 13.23], [0.0, 5.64, 13.62], [4.48, 3.47, 13.89], [-0.0, 1.68, 14.39], [1.71, 10.18, 14.78], [2.99, 8.2, 15.17], [1.49, 6.4, 15.67], [2.99, 4.23, 15.94], [1.28, 2.25, 16.33], [2.99, 0.27, 16.72], [-1.49, 8.58, 16.99], [-0.0, 6.78, 17.49], [-1.28, 4.8, 17.88], [0.0, 2.82, 18.27], [4.48, 1.02, 18.77], [2.99, 9.34, 19.04], [1.23, 7.39, 19.5], [3.07, 5.49, 19.86], [1.59, 3.28, 19.96], [2.99, 1.44, 20.58], [-1.31, 9.97, 20.96], [-0.01, 8.05, 21.49], [-1.61, 6.34, 21.98], [-0.14, 4.21, 21.7], [4.42, 2.1, 22.33], [2.86, 10.43, 22.99], [1.3, 8.36, 23.5], [2.78, 6.51, 23.78], [1.52, 4.52, 23.76], [2.93, 2.61, 24.11], [1.84, 0.62, 24.57], [-0.6, 6.72, 44.41], [1.55, 9.87, 44.07], [-1.34, 10.08, 44.23], [-0.01, 4.04, 43.74], [0.08, 10.18, 43.34], [2.99, 3.88, 43.08], [3.28, 8.03, 43.27], [0.03, 1.45, 43.16], [-0.1, 5.66, 43.23], [3.15, 1.36, 42.87], [-1.34, 5.8, 42.03], [1.41, 6.03, 42.5], [-0.11, 9.27, 41.92], [0.06, 0.01, 41.09], [1.48, 3.04, 41.02], [4.65, 3.02, 40.97], [3.06, 7.81, 40.51], [0.08, 3.26, 40.06], [0.11, 7.44, 40.15], [3.07, 1.04, 39.99], [3.1, 5.21, 39.8], [3.07, 9.37, 39.84], [0.13, 4.85, 39.47], [1.68, 9.57, 38.89], [-1.5, 9.57, 38.89], [0.09, 2.21, 38.74], [3.08, 3.51, 37.94], [-1.5, 6.64, 37.79], [1.68, 6.65, 37.79], [3.08, 0.92, 37.2], [3.08, 6.87, 36.84], [0.09, 0.57, 36.8], [0.09, 4.69, 36.72], [0.09, 8.81, 36.63], [3.08, 2.5, 36.59], [3.08, 8.45, 36.23], [1.68, 2.73, 35.64], [4.48, 2.73, 35.65], [3.07, 5.86, 35.49], [0.09, 7.16, 34.7], [1.49, 10.29, 34.54], [-1.31, 10.29, 34.54], [0.09, 4.57, 33.96], [3.08, 0.04, 33.59], [3.08, 4.21, 33.55], [3.08, 8.33, 33.47], [0.09, 1.97, 33.38], [0.09, 6.15, 33.35], [3.08, 1.61, 32.98], [-1.31, 6.38, 32.4], [1.49, 6.38, 32.4], [0.09, 9.51, 32.25], [0.09, 0.32, 31.45], [1.49, 3.45, 31.3], [4.66, 3.46, 31.29], [3.11, 8.15, 30.67], [0.09, 3.63, 30.34], [0.04, 7.81, 30.34], [3.07, 1.39, 30.35], [3.03, 5.56, 30.09], [3.07, 9.76, 30.12], [0.15, 5.17, 29.61], [1.63, 9.91, 29.21], [-1.53, 10.0, 29.15], [0.12, 2.37, 29.24], [3.74, 4.08, 28.07], [-1.55, 7.23, 27.84], [1.64, 6.91, 27.57], [3.23, 1.41, 27.62], [3.06, 7.48, 26.86], [-0.01, 1.12, 27.11], [-0.22, 5.2, 26.64], [0.06, 9.34, 26.89], [3.02, 2.98, 27.04], [2.86, 9.09, 26.46], [1.42, 3.31, 26.78], [3.94, 3.06, 25.57], [3.5, 6.61, 25.42]], "relaxed_positions_A": [[2.79, 9.4, 7.58], [0.95, 7.96, 6.79], [2.4, 6.09, 7.9], [1.47, 3.71, 7.25], [2.51, 2.25, 8.61], [1.77, 0.01, 8.66], [0.07, 8.4, 8.9], [-1.46, 6.59, 9.45], [0.3, 4.45, 9.47], [4.3, 2.59, 10.12], [-0.08, 0.48, 10.53], [1.47, 8.78, 10.83], [3.03, 7.01, 11.27], [1.68, 5.05, 11.67], [2.99, 3.09, 12.07], [1.49, 1.29, 12.57], [0.0, 9.61, 12.84], [-1.71, 7.62, 13.23], [0.0, 5.64, 13.62], [4.48, 3.47, 13.89], [0.0, 1.68, 14.39], [1.71, 10.18, 14.78], [2.99, 8.2, 15.17], [1.49, 6.4, 15.67], [2.99, 4.23, 15.94], [1.28, 2.25, 16.33], [2.99, 0.27, 16.72], [-1.49, 8.58, 16.99], [0.0, 6.78, 17.49], [-1.28, 4.8, 17.88], [0.0, 2.82, 18.27], [4.48, 1.02, 18.77], [2.99, 9.34, 19.04], [1.22, 7.39, 19.52], [3.09, 5.51, 19.85], [1.58, 3.29, 19.97], [2.99, 1.46, 20.57], [-1.31, 9.99, 20.97], [-0.02, 8.06, 21.49], [-1.62, 6.36, 22.01], [-0.14, 4.23, 21.72], [4.44, 2.1, 22.35], [2.85, 10.4, 22.95], [1.27, 8.37, 23.53], [2.78, 6.53, 23.79], [1.52, 4.54, 23.8], [2.94, 2.62, 24.1], [1.79, 0.66, 24.58], [-0.62, 6.72, 44.4], [1.53, 9.87, 44.06], [-1.36, 10.08, 44.22], [-0.03, 4.03, 43.73], [0.06, 10.18, 43.33], [2.97, 3.88, 43.07], [3.27, 8.03, 43.26], [0.02, 1.45, 43.15], [-0.12, 5.66, 43.22], [3.13, 1.36, 42.86], [-1.36, 5.8, 42.02], [1.39, 6.03, 42.49], [-0.13, 9.27, 41.91], [0.04, 0.01, 41.08], [1.46, 3.04, 41.01], [4.63, 3.02, 40.96], [3.04, 7.8, 40.5], [0.06, 3.26, 40.05], [0.09, 7.44, 40.14], [3.05, 1.04, 39.98], [3.08, 5.21, 39.79], [3.06, 9.37, 39.83], [0.11, 4.85, 39.46], [1.66, 9.57, 38.88], [-1.52, 9.57, 38.88], [0.07, 2.21, 38.73], [3.06, 3.51, 37.93], [-1.52, 6.64, 37.78], [1.66, 6.65, 37.77], [3.06, 0.92, 37.19], [3.06, 6.87, 36.83], [0.07, 0.56, 36.79], [0.07, 4.68, 36.71], [0.07, 8.81, 36.62], [3.06, 2.5, 36.58], [3.06, 8.45, 36.22], [1.66, 2.73, 35.63], [4.46, 2.73, 35.64], [3.06, 5.86, 35.48], [0.07, 7.16, 34.69], [1.47, 10.29, 34.53], [-1.33, 10.29, 34.53], [0.07, 4.57, 33.95], [3.06, 0.04, 33.58], [3.06, 4.21, 33.54], [3.06, 8.33, 33.46], [0.07, 1.97, 33.37], [0.07, 6.14, 33.34], [3.06, 1.61, 32.97], [-1.33, 6.38, 32.39], [1.47, 6.38, 32.39], [0.07, 9.51, 32.23], [0.07, 0.32, 31.44], [1.47, 3.45, 31.28], [4.65, 3.46, 31.28], [3.09, 8.15, 30.68], [0.07, 3.62, 30.33], [0.02, 7.81, 30.29], [3.06, 1.39, 30.31], [3.01, 5.55, 30.04], [3.05, 9.75, 30.11], [0.12, 5.16, 29.6], [1.61, 9.9, 29.21], [-1.54, 9.99, 29.15], [0.1, 2.34, 29.26], [3.75, 4.01, 28.1], [-1.58, 7.2, 27.88], [1.62, 6.9, 27.58], [3.19, 1.37, 27.6], [3.05, 7.48, 26.89], [-0.06, 1.14, 27.1], [-0.26, 5.19, 26.62], [0.02, 9.31, 26.82], [2.99, 2.95, 27.04], [2.88, 9.1, 26.51], [1.39, 3.32, 26.85], [3.92, 3.05, 25.58], [3.51, 6.65, 25.44]], "largest_force_eV_per_A": 0.051}, "run_times": ["structure search with the learned potential PET-MAD and D3 (126 atoms): 568 s on 16 vCPUs (AMD EPYC).", "r²SCAN+rVV10 potentials and edges of a bulk crystal in our DFT code, 2 runs (8 to 13 atoms): 6 to 8 s each on 16 vCPUs (AMD EPYC).", "HSE06 band edges of a bulk crystal in our DFT code, 2 runs (8 to 13 atoms): 9 to 15 s each on 16 vCPUs (AMD EPYC).", "r²SCAN+rVV10 relaxation of a slab in our DFT code, 5 runs (48 to 126 atoms): 67 to 791 s each on 16 vCPUs (AMD EPYC, Intel Xeon).", "r²SCAN+rVV10 single point of a slab in our DFT code, 5 runs (48 to 126 atoms): 30 to 203 s each on 16 vCPUs (AMD EPYC, Intel Xeon)."]}